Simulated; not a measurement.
{"series": "Cr at the grain boundaries of Ir (fcc)", "what_changes": "the boundary", "about": "These values are gathered from the members' own records, and the series may have further members that aren't given here. A pair of members is compared in the methods that have both. The methods disagree on it if two put it in opposite orders, each by more than any stated margin, and it's otherwise too close to tell if one is within that margin. Signs are counted likewise. A percentage is null where the mean size is within the margin. Agreement between methods doesn't show that they're right.", "quantities": [{"quantity": "segregation energy, in eV: the guest's lowest form at the boundary less its lowest in the bulk, so negative where it's bound", "methods_and_checks": ["r²SCAN relaxations, from a learned potential's search, with the other methods as single points on those structures, scaled to their own lattices. They're at 0 K, with one guest in a small periodic cell. In our tests on 14 cases in metals, twice the area moved the lowest segregation energy by 0.04 eV on average (6% of the mean size, and at most 0.20 eV), and the change in the work of separation by 0.05 eV on average (5% of the mean size, and at most 0.39 eV). Harder searches on other potentials found a form over 0.05 eV lower, in the bulk or at the boundary, in none of 40 random cases, and on the faces in 1 of 40. This sort missed its lab check, of segregation energies in metals. Differences between guests' enthalpies in one metal were off by 0.43 eV, or 139% of their measured size. The median of three of our higher-energy boundaries stood for a polycrystal. Ours is the lowest site's energy at 0 K, while a measurement is made hot, and averages over many sites."], "members": [{"member": "Σ11 (113)[1-10] symmetric tilt boundary", "r²SCAN": 0.0, "PBEsol": -0.01, "RPBE": -0.01}, {"member": "Σ5 (310)[001] symmetric tilt boundary", "r²SCAN": -0.1, "PBEsol": -0.16, "RPBE": -0.13}], "agreement": {"margin": 0.05, "PBEsol against r²SCAN": {"on_each_member's_sign": {"agree": 1, "disagree": 0, "too_close_to_tell": 1}, "on_each_pair's_order": {"agree": 1, "disagree": 0}, "mean_difference": -0.035, "mean_absolute_difference_as_percent_of_the_mean_size": null, "mean_absolute_difference_in_changes_between_members_as_percent_of_their_mean_size": 50.0}, "RPBE against r²SCAN": {"on_each_member's_sign": {"agree": 1, "disagree": 0, "too_close_to_tell": 1}, "on_each_pair's_order": {"agree": 1, "disagree": 0}, "mean_difference": -0.02, "mean_absolute_difference_as_percent_of_the_mean_size": null, "mean_absolute_difference_in_changes_between_members_as_percent_of_their_mean_size": 20.0}}}, {"quantity": "change in the ideal work of separation, in eV for each guest, when the boundary is parted into two free faces, with the guest in its lowest form on or just under either face", "methods_and_checks": ["r²SCAN relaxations, from a learned potential's search, with the other methods as single points on those structures, scaled to their own lattices. They're at 0 K, with one guest in a small periodic cell. In our tests on 14 cases in metals, twice the area moved the lowest segregation energy by 0.04 eV on average (6% of the mean size, and at most 0.20 eV), and the change in the work of separation by 0.05 eV on average (5% of the mean size, and at most 0.39 eV). Harder searches on other potentials found a form over 0.05 eV lower, in the bulk or at the boundary, in none of 40 random cases, and on the faces in 1 of 40. This sort passed its lab check, of the sign of a guest's effect on cohesion in metals. Most of those measurements are loose, and the size of the change is unchecked."], "members": [{"member": "Σ11 (113)[1-10] symmetric tilt boundary", "r²SCAN": -0.15, "PBEsol": -0.07, "RPBE": -0.1}, {"member": "Σ5 (310)[001] symmetric tilt boundary", "r²SCAN": -0.15, "PBEsol": -0.06, "RPBE": -0.09}], "agreement": {"margin": 0.05, "PBEsol against r²SCAN": {"on_each_member's_sign": {"agree": 2, "disagree": 0}, "on_each_pair's_order": {"agree": 0, "disagree": 0, "too_close_to_tell": 1}, "mean_difference": 0.085, "mean_absolute_difference_as_percent_of_the_mean_size": 56.7, "mean_absolute_difference_in_changes_between_members_as_percent_of_their_mean_size": null}, "RPBE against r²SCAN": {"on_each_member's_sign": {"agree": 2, "disagree": 0}, "on_each_pair's_order": {"agree": 0, "disagree": 0, "too_close_to_tell": 1}, "mean_difference": 0.055, "mean_absolute_difference_as_percent_of_the_mean_size": 36.7, "mean_absolute_difference_in_changes_between_members_as_percent_of_their_mean_size": null}}}]}